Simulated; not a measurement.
{"formula": "Ra2CeO4", "space_group": "Pbam", "property": "effective masses", "method": {"name": "r²SCAN without spin–orbit coupling or phonons, as the bare bands' conductivity masses, averaged over each edge's carriers at 300 K", "program": "The DFT code and BoltzTraP2 26.3.1"}, "notes": ["A carrier's mass is the harmonic mean over directions.", "The distance to the next band is the least at one k-point, among the states within 0.1 eV of the edge.", "A density-of-states mass gives the effective density of states at 300 K, and can lie under the conductivity mass where a band isn't parabolic.", "Spin–orbit coupling on its heavy atoms can change the masses markedly.", "Values are capped at 50 mₑ. A heavier mass is only rough, and the interpolation's noise can make it far too light.", "Coordinates of k are in the reciprocal axes of the conventional cell.", "The remaining notes are on the crystal's structure and ground state.", "Nearly all the compounds of Ra from which the hull is built are copies of like elements' compounds, so a missing competing phase is likelier than usual.", "The gap in r²SCAN is typically 20 to 30% too narrow, by our tests.", "With spin–orbit coupling a gap in r²SCAN is usually too narrow, so it needn't be nearer the real one than the gap without."], "caution": "Some of these results are doubtful; see the notes after them.", "values": {"electron_mass_mₑ": 48, "electron_masses_by_direction_mₑ": {"along c": 20, "along a": "over 50", "along b": "over 50"}, "electron_density_of_states_mass_mₑ": 26, "effective_density_of_conduction_states_at_300_K_per_cm3": 3.4e+21, "conduction_bottom_at": "zone-boundary point k = (0.5, 0, 0)", "distance_to_the_next_conduction_band_eV": 0.0, "hole_mass_mₑ": 4.0, "hole_masses_by_direction_mₑ": {"along a": 2.7, "along c": 4.5, "along b": 6.3}, "hole_density_of_states_mass_mₑ": 8.4, "effective_density_of_valence_states_at_300_K_per_cm3": 6.1e+20, "valence_top_at": "zone-boundary point k = (0, 0.5, 0.5)", "distance_to_the_next_valence_band_eV": 0.0}, "structure": {"cell": {"a": 6.659, "b": 11.092, "c": 3.739}, "sites": [["Ra", "4g", 0.0599, 0.3227, 0], ["Ce", "2b", 0, 0, 0.5], ["O", "4g", 0.2038, 0.046, 0], ["O", "4h", 0.1327, 0.8195, 0.5]], "relaxed_in": "r²SCAN", "starting_structure": "a guess, made by putting other elements into another crystal's structure, with its cell estimated from like compounds, by learned potentials and a fit to DFT's volumes"}, "ground_state": {"method": "r²SCAN", "program": "dft", "energy_above_hull_meV_per_atom": 23, "magnetic_order": "none"}, "notes_on_the_results": {"notes": ["Electrons, whose edge lies at the zone-boundary point k = (0.5, 0, 0): 19.5 mₑ along c, 100 along a and 700 along b, with a harmonic mean of 48.2. Their density-of-states mass, with all bands and valleys, is 26.2 mₑ. Two bands meet at the edge, to within 5 meV.", "Two bands meet at the valence top, to within 5 meV.", "HSE06 puts the conduction bottom at zone-boundary point k = (0.5, 0.5, 0.5), so the electrons' masses may differ from these.", "The conduction band may be cerium's 4f, which r²SCAN misplaces."], "on_the_method": {"known_error": "We have no test on bands as narrow as its electrons' and holes', whose masses depend strongly on the functional, and whose real carriers often hop as small polarons."}}, "run_times": {"this_property": ["r²SCAN single point with band energies, 3 runs (14 atoms, 36 k-points): from 11 s (bands at 1 k-point) to 19 s (bands at 44 k-points) on 4 vCPUs (AMD EPYC), summing to 46 s.", "r²SCAN single point with band energies, 4 runs (14 atoms, 36 k-points): from 19 s to 61 s (both of those: bands at 320 k-points) on 16 vCPUs, summing to 2.6 min.", "BoltzTraP2, band interpolation and Boltzmann transport (14 atoms, 16 bands, 495 irreducible k-points): 27 s on 4 vCPUs (AMD EPYC).", "Together these used 46 vCPU-minutes."]}}